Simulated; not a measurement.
{"series": "Ions by the loss of Cl from SiClₙ(NHMe), in the gas", "what_changes": "the number of Cl ligands, n", "about": "These values are gathered from the members' own records, and the series may have further members that aren't given here. A pair of members is compared in the methods that have both. The methods disagree on it if two put it in opposite orders, each by more than any stated margin, and it's otherwise too close to tell if one is within that margin. Signs are counted likewise. A percentage is null where the mean size is within the margin. Agreement between methods doesn't show that they're right.", "quantities": [{"quantity": "the threshold at 0 K of dissociative attachment, with the electron on what is lost, in eV", "methods_and_checks": ["A threshold is the least energy that an electron has to bring for the parts at rest, with no barrier or resonance calculated, and a negative one means that the step gives out energy. Single points in PySCF, in a triple-zeta basis with diffuse functions (quadruple zeta for CCSD(T)), on ωB97X-D3(BJ) structures, with a shared spin–orbit shift and, unless the value is vertical, zero-point energy. A member may never have been made. Each ion has the lowest form that any start reached. Other isomers weren't searched for, and may lie lower. Thresholds of attachment aren't checked against measurements."], "members": [{"member": "e⁻ + SiCl(NHMe) → Si(NHMe) + Cl⁻", "ωB97M-V": 1.03, "PBE0-D3(BJ)": 0.94, "r²SCAN-D4": 0.9, "B2GP-PLYP-D3(BJ)": 0.95, "CCSD(T)": 0.95}, {"member": "e⁻ + SiCl3(NHMe) → SiCl2(NHMe) + Cl⁻", "ωB97M-V": 1.25, "PBE0-D3(BJ)": 1.12, "r²SCAN-D4": 1.04, "B2GP-PLYP-D3(BJ)": 1.18, "CCSD(T)": 1.25}], "agreement": {"margin": 0.05, "all methods": {"on_each_member's_sign": {"agree": 2, "disagree": 0}, "on_each_pair's_order": {"agree": 1, "disagree": 0}}, "PBE0-D3(BJ) against ωB97M-V": {"on_each_member's_sign": {"agree": 2, "disagree": 0}, "on_each_pair's_order": {"agree": 1, "disagree": 0}, "mean_difference": -0.11, "mean_absolute_difference_as_percent_of_the_mean_size": 9.6, "mean_absolute_difference_in_changes_between_members_as_percent_of_their_mean_size": 18.2}, "r²SCAN-D4 against ωB97M-V": {"on_each_member's_sign": {"agree": 2, "disagree": 0}, "on_each_pair's_order": {"agree": 1, "disagree": 0}, "mean_difference": -0.17, "mean_absolute_difference_as_percent_of_the_mean_size": 14.9, "mean_absolute_difference_in_changes_between_members_as_percent_of_their_mean_size": 36.4}, "B2GP-PLYP-D3(BJ) against ωB97M-V": {"on_each_member's_sign": {"agree": 2, "disagree": 0}, "on_each_pair's_order": {"agree": 1, "disagree": 0}, "mean_difference": -0.075, "mean_absolute_difference_as_percent_of_the_mean_size": 6.6, "mean_absolute_difference_in_changes_between_members_as_percent_of_their_mean_size": 4.5}, "CCSD(T) against ωB97M-V": {"on_each_member's_sign": {"agree": 2, "disagree": 0}, "on_each_pair's_order": {"agree": 1, "disagree": 0}, "mean_difference": -0.04, "mean_absolute_difference_as_percent_of_the_mean_size": 3.5, "mean_absolute_difference_in_changes_between_members_as_percent_of_their_mean_size": 36.4}}}]}